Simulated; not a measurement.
{"formula": "CsBe2P3O10", "space_group": "C2/c", "property": "Bader charges", "method": {"name": "r²SCAN, with Bader's analysis of the density", "program": "our DFT code", "known_error": "In our tests on over 100 crystals, our DFT code's and VASP's mean charges of an element differed by 0.01 e in the median, and by about 0.3 e at most, in perchlorates, where our DFT code's match a calculation with all the electrons."}, "notes": ["A Bader charge is not an oxidation state: in a salt it's usually smaller, and in an alloy it also counts how the atoms share the space.", "Our own script averages the atoms' charges, and gives any maximum of the density on a bond between two like atoms of a non-metal or metalloid to those atoms.", "The remaining notes are on the crystal's structure and ground state.", "The gap in r²SCAN is typically 20 to 30% too narrow, by our tests."], "structure": {"cell": {"a": 12.244, "b": 8.878, "c": 9.027, "beta": 115.51}, "sites": [["Cs", "4e", 0, 0.2073, 0.25], ["Be", "8f", 0.2517, 0.0491, 0.0688], ["P", "4e", 0, 0.6376, 0.25], ["P", "8f", 0.1907, 0.1787, 0.755], ["O", "8f", 0.0554, 0.2539, 0.6597], ["O", "8f", 0.1003, 0.4519, 0.8772], ["O", "8f", 0.1803, 0.0652, 0.8731], ["O", "8f", 0.2119, 0.1093, 0.6176], ["O", "8f", 0.2251, 0.1911, 0.1626]], "relaxed_in": "r²SCAN", "starting_structure": "a guess, made by putting other elements into another crystal's structure, and relaxing or resizing it with learned potentials"}, "values": {"mean_charges_e": {"Cs": 0.93, "Be": 1.78, "P": 3.89, "O": -1.61}, "mean_basin_volumes_Å3": {"Cs": 36.2, "Be": 1.4, "P": 2.8, "O": 16.9}}, "ground_state": {"method": "r²SCAN", "program": "our DFT code", "energy_above_hull_meV_per_atom": 0, "magnetic_order": "none"}, "notes_on_the_results": {"notes": ["The basins leave out 2% of the cell, where the density is under 0.001 electrons per bohr³."]}, "run_times": {"this_property": ["Our DFT code, r²SCAN single point with Bader charges (32 atoms, 84 k-points): 26 s on 16 vCPUs (Intel Xeon)."]}}